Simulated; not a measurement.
{"material": "I4/mmm La₂O₂Te(101) on P4₂/mnm SnO₂(110)", "family": "junctions of semiconductors and insulators", "design": {"substrate": "SnO2", "film": "La2O2Te", "fit": 1}, "method": "One abrupt interface between two stoichiometric slabs in vacuum, at 0 K, with the film strained to the substrate. Indices are on the axes of each space group's standard setting. Each crystal was relaxed beforehand in r²SCAN+rVV10 in VASP. The learned potential PET-MAD ranked its faces and endings, and with D3 chose the arrangement, and but for magnetic metals and some other magnets set the film's thinning and inner displacements and each slab's far face, which DFT holds as they are. r²SCAN+rVV10 in our DFT code (PAW, 480 eV, dipole correction) relaxed up to 6 Å on each side of the interface, and the same atoms of each slab alone, for up to three pairs of endings. The values are those of the pair with the highest work of separation less the cost of its two cuts, which is the potential's less what the bare slabs gain in DFT. Band edges are those of the unstrained bulk crystals in HSE06, plus any spin–orbit shift from r²SCAN in VASP, lined up by the atoms' potentials in each slab's middle, and followed to the interface along any field there.", "check_against_measurements": {"summary": "The valence offsets were compared with published measurements on 103 pairs, whatever face was measured, and the conduction offsets on 40, many of them derived from measured gaps. They were 0.91 and 0.93 eV off (root mean square). Half of the valence offsets were within 0.38 eV, but 19 missed by over 1 eV, and the worst by 3.9 eV. Sorted afterwards, those with a face that is said to be made neutral by a partly filled plane, or with a warning of a field, did no better than predicting no change, and those with a gap of over 6 eV were about 1.2 eV off. The work and the dipole are unchecked. About a fifth of the library was added after this comparison: most of its magnets, ordered alloys and semimetals, every crystal of over 24 atoms, and those with Pr, Nd or a noble gas.", "properties": {"valence offset": {"bar": "missed, with a mean error in a change of 0.92 eV, against a bar of 0.35 and 1.76 for predicting no change", "least_change_taken_as_resolved": "0.95 eV"}, "conduction offset": {"bar": "missed, with a mean error in a change of 0.70 eV, against a bar of 0.35 and 1.42 for predicting no change", "least_change_taken_as_resolved": "0.95 eV"}}}, "known_limit": "Our DFT code often warns that a k-mesh, which is shifted off Γ, lacks the crystal's symmetry. For 107 bulk crystals with that warning, the HSE06 gaps were within 0.1 eV of VASP's. Its effect on the slabs is untested.", "warnings": ["Nothing tests how far the two crystals would react in time, or whether this interface could be grown. Other faces, endings or oxygen contents can give very different values."], "caution": "Some of these results are doubtful; see the notes after them.", "substrate": {"formula": "SnO2", "space_group": "P4_2/mnm", "lattice_lengths_A": [4.752, 4.752, 3.205], "face": "(110)", "cells_in_the_ending": 1, "outer_planes_before_relaxing": "O, Sn₂O₂ at 1.3 Å, O at 2.6 Å", "on_the_relaxed_bare_face": "each element's outermost atom lies at a depth of 0.0 Å for O and 1.2 Å for Sn", "hse06_gap_eV": 2.85, "r2scan_rvv10_gap_without_spin_orbit_coupling_eV": 1.75, "spin_orbit_coupling_included": true, "bare_ionisation_energy_eV": 9.12, "bare_electron_affinity_eV": 6.27}, "film": {"formula": "La2O2Te", "space_group": "I4/mmm", "lattice_lengths_A": [4.113, 4.113, 13.07], "face": "(101)", "cells_in_the_ending": 1, "outer_planes_before_relaxing": "La, O at 0.4 Å, Te at 1.3 Å, O at 2.3 Å", "on_the_relaxed_bare_face": "each element's outermost atom lies at a depth of 0.0 Å for La, 0.1 Å for O and 1.1 Å for Te", "note": "The lattice lengths are the unstrained crystal's, and the bare levels the strained film's.", "hse06_gap_eV": 2.62, "r2scan_rvv10_gap_without_spin_orbit_coupling_eV": 2.46, "spin_orbit_coupling_included": true, "bare_ionisation_energy_eV": 3.12, "bare_electron_affinity_eV": 0.51}, "fit": "3 cells of La₂O₂Te(101) on 4 of SnO₂(110), with [13-1] along [1-12], in 86.1 Å² and 219 atoms; the film is strained by +3.9% and −1.9% in the plane and −0.2% along its normal", "values": {"valence_offset_eV": 3.49, "conduction_offset_eV": 3.26, "work_of_separation_J_per_m2": 0.98, "shortest_distance_across_A": 2.41, "interface_dipole_eV": -2.51, "alignment": "a broken gap (type III), with the lower conduction edge in SnO₂ and the higher valence edge in La₂O₂Te"}, "standard_errors": {"valence_offset_eV": 0.2, "conduction_offset_eV": 0.2, "interface_dipole_eV": 0.2}, "definitions": {"valence_offset_eV": "The film's valence edge less the substrate's.", "conduction_offset_eV": "The film's conduction edge less the substrate's.", "work_of_separation_J_per_m2": "The energy to part the interface into two relaxed slabs, with the film still strained.", "shortest_distance_across_A": "The shortest distance between an atom of the substrate and one of the film.", "interface_dipole_eV": "How far joining raises the film's levels against the substrate's, from where a common vacuum level puts them.", "standard_errors": "Rough allowances for tied endings, a field in a slab, charge in r²SCAN's bands or a semimetal's gap on the k-mesh. They aren't statistical, and leave out the method's own error."}, "search": ["the learned potential PET-MAD, with D3's dispersion, relaxed 32 placings, and has a work of separation of 1.19 J/m² for this one", "SnO₂ ends, before relaxing and in one cell of its face, in O, Sn₂O₂ at 1.3 Å, O at 2.6 Å", "La₂O₂Te ends, before relaxing and in one cell of its face, in La, O at 0.4 Å, Te at 1.3 Å, O at 2.3 Å"], "other_endings": [], "bonding": "shortest distance across 2.41 Å (La–O, the film's atom first); contacts within 1.17 times their covalent radii and 0.7 Å of both atoms' shortest: La–O 5.8 per nm² at 2.41–3.17 Å", "structure": {"cell_A": [[6.41, 6.72, 0.0], [-6.41, 6.72, 0.0], [0.0, 0.0, 53.76]], "symbols": "O Sn Sn O O O O Sn Sn O O O O Sn Sn O O O O Sn Sn O O O O Sn Sn O O O O Sn Sn O O O O Sn Sn O O O O Sn Sn O O O O Sn Sn O O O O Sn Sn O O O O Sn Sn O O O O Sn Sn O O O O Sn Sn O O O O Sn Sn O O O O Sn Sn O O O O Sn Sn O O O O Sn Sn O O O O Sn Sn O O O O Sn Sn O O O O Sn Sn O O O O Sn Sn O O O O Sn Sn O O O O Sn Sn O O O O Sn Sn O O O La O Te O La La O Te O La La O Te O La La O Te O La La O Te O La La O Te O La La O Te O La La O Te O La La O Te O La La O Te O La La O Te O La La O Te O La La O Te O La La O Te O La La O Te O La", "substrate_atoms": 144, "positions_from_the_learned_potential_A": [[3.2, 6.72, 7.04], [-3.21, 10.08, 8.48], [4.81, 6.72, 8.21], [-1.6, 8.83, 8.22], [-1.6, 11.32, 8.21], [3.21, 6.72, 9.66], [-3.21, 10.08, 10.47], [-3.2, 6.72, 11.7], [-1.6, 10.08, 11.79], [4.81, 5.4, 11.75], [-1.6, 8.03, 11.75], [3.2, 3.36, 13.05], [-3.2, 6.72, 13.8], [3.2, 3.36, 15.1], [-1.6, 6.72, 15.1], [-1.6, 8.77, 15.1], [-1.6, 11.39, 15.1], [-3.2, 6.72, 16.41], [3.2, 3.36, 17.16], [-3.2, 6.72, 18.46], [-1.6, 10.08, 18.46], [4.81, 5.41, 18.46], [-1.6, 8.03, 18.46], [3.2, 3.36, 19.77], [-3.2, 6.72, 20.52], [3.21, 3.36, 21.82], [-1.6, 6.72, 21.76], [-1.6, 8.77, 21.88], [-1.6, 11.39, 21.88], [-3.2, 6.72, 23.11], [3.2, 3.37, 23.92], [-3.2, 6.73, 25.08], [-1.62, 10.09, 25.29], [4.81, 5.47, 25.39], [-1.61, 8.0, 25.39], [3.16, 3.4, 26.54], [-0.0, 6.72, 7.04], [-0.0, 3.36, 8.48], [1.6, 6.72, 8.21], [1.6, 2.11, 8.22], [1.6, 4.6, 8.21], [0.0, 6.72, 9.66], [-0.0, 3.36, 10.47], [-0.0, 13.44, 11.7], [1.6, 3.36, 11.79], [1.6, 5.4, 11.75], [-4.81, 8.03, 11.75], [0.0, 3.36, 13.05], [0.0, 0.0, 13.8], [0.0, 3.36, 15.1], [-4.81, 6.72, 15.1], [1.6, 2.05, 15.1], [1.6, 4.67, 15.1], [0.0, 0.0, 16.41], [0.0, 3.36, 17.16], [0.0, 0.0, 18.46], [1.6, 3.36, 18.46], [1.6, 5.41, 18.46], [-4.81, 8.03, 18.46], [0.0, 3.36, 19.77], [0.0, 0.0, 20.52], [-0.0, 3.36, 21.8], [-4.8, 6.72, 21.75], [1.6, 2.05, 21.88], [1.6, 4.67, 21.87], [0.0, 0.0, 23.09], [0.0, 3.38, 23.89], [0.0, 0.01, 25.06], [1.58, 3.36, 25.25], [1.61, 5.49, 25.46], [-4.81, 7.98, 25.38], [-0.0, 3.39, 26.54], [6.41, 6.72, 7.04], [-0.0, 10.08, 8.48], [-4.81, 6.72, 8.21], [1.6, 8.83, 8.22], [1.6, 11.32, 8.21], [0.0, 13.44, 9.66], [-0.0, 10.08, 10.47], [-0.0, 6.72, 11.7], [1.6, 10.08, 11.79], [-4.81, 5.4, 11.75], [1.6, 8.03, 11.75], [-0.0, 10.08, 13.05], [0.0, 6.72, 13.8], [0.0, 10.08, 15.1], [1.6, 6.72, 15.1], [1.6, 8.77, 15.1], [1.6, 11.39, 15.1], [0.0, 6.72, 16.41], [0.0, 10.08, 17.16], [0.0, 6.72, 18.46], [1.6, 10.08, 18.46], [-4.81, 5.41, 18.46], [1.6, 8.03, 18.46], [0.0, 10.08, 19.77], [0.0, 6.72, 20.52], [0.0, 10.08, 21.83], [1.6, 6.72, 21.76], [1.6, 8.77, 21.88], [1.6, 11.39, 21.87], [0.0, 6.71, 23.12], [0.0, 10.09, 23.94], [0.0, 6.74, 25.1], [1.63, 10.09, 25.29], [-4.8, 5.47, 25.39], [1.61, 8.0, 25.39], [0.01, 10.12, 26.54], [-3.21, 6.72, 7.04], [3.2, 10.08, 8.48], [-1.6, 6.72, 8.21], [-1.6, 2.11, 8.22], [-1.6, 4.6, 8.21], [-3.2, 6.72, 9.66], [3.2, 10.08, 10.47], [3.2, 6.72, 11.7], [-1.6, 3.36, 11.79], [-1.6, 5.4, 11.75], [4.81, 8.03, 11.75], [-3.2, 3.36, 13.05], [3.2, 6.72, 13.8], [-3.2, 3.36, 15.1], [4.81, 6.72, 15.1], [-1.6, 2.05, 15.1], [-1.6, 4.67, 15.1], [3.2, 6.72, 16.41], [-3.2, 3.36, 17.16], [3.2, 6.72, 18.46], [-1.6, 3.36, 18.46], [-1.6, 5.41, 18.46], [4.81, 8.03, 18.46], [-3.2, 3.36, 19.77], [3.2, 6.72, 20.52], [-3.21, 3.36, 21.82], [4.81, 6.72, 21.75], [-1.6, 2.05, 21.88], [-1.6, 4.67, 21.87], [3.2, 6.72, 23.1], [-3.19, 3.37, 23.92], [3.21, 6.73, 25.08], [-1.58, 3.36, 25.24], [-1.6, 5.49, 25.46], [4.81, 7.98, 25.37], [-3.15, 3.4, 26.54], [-2.09, 8.16, 46.72], [0.05, 7.23, 46.55], [-2.09, 3.9, 45.73], [-2.09, 7.47, 44.62], [0.05, 6.34, 44.39], [0.04, 2.47, 43.0], [0.05, 8.06, 42.72], [-2.09, 4.96, 41.75], [0.04, 1.89, 40.77], [0.04, 7.52, 40.42], [0.04, 3.61, 39.16], [-2.09, 2.52, 38.82], [-2.09, 6.17, 37.83], [0.04, 3.1, 36.85], [4.32, 8.73, 36.51], [0.04, 4.82, 35.24], [-2.09, 3.73, 34.9], [-2.09, 7.38, 33.92], [0.04, 4.29, 32.98], [-2.09, 3.17, 32.62], [0.04, 5.91, 31.15], [-2.08, 4.8, 30.98], [-2.09, 8.49, 30.14], [0.05, 5.09, 29.06], [-2.07, 4.08, 28.73], [2.18, 8.16, 46.72], [4.32, 7.23, 46.55], [2.18, 3.9, 45.73], [2.18, 7.47, 44.62], [4.32, 6.34, 44.39], [-2.09, 9.19, 43.0], [4.32, 8.06, 42.72], [2.18, 4.96, 41.75], [-2.09, 8.61, 40.77], [4.32, 7.52, 40.42], [-2.09, 10.33, 39.16], [2.18, 2.52, 38.82], [2.18, 6.17, 37.83], [-2.09, 9.82, 36.85], [-4.23, 8.73, 36.51], [4.32, 4.82, 35.24], [2.18, 3.73, 34.9], [2.18, 7.38, 33.92], [-2.1, 11.01, 32.98], [2.18, 3.17, 32.62], [4.3, 5.91, 31.15], [2.18, 4.8, 30.99], [2.18, 8.49, 30.13], [4.31, 5.05, 29.06], [2.15, 4.08, 28.75], [0.05, 1.44, 46.72], [-4.22, 7.23, 46.55], [0.05, 10.62, 45.73], [0.05, 0.75, 44.62], [-4.23, 6.34, 44.39], [2.18, 9.19, 43.0], [-4.23, 8.06, 42.72], [0.04, 11.68, 41.75], [2.18, 8.61, 40.77], [-4.23, 7.52, 40.42], [2.18, 10.33, 39.16], [0.05, 9.24, 38.82], [0.04, 12.89, 37.83], [2.18, 9.82, 36.85], [0.04, 8.73, 36.51], [-4.23, 4.82, 35.24], [0.05, 10.45, 34.9], [0.04, 0.66, 33.92], [2.19, 11.01, 32.98], [0.04, 9.89, 32.64], [-4.2, 5.91, 31.15], [0.05, 11.57, 31.06], [0.04, 1.76, 30.13], [-4.22, 5.05, 29.06], [0.05, 10.8, 28.85]], "relaxed_positions_A": [[3.2, 6.72, 7.04], [-3.21, 10.08, 8.48], [4.81, 6.72, 8.21], [-1.6, 8.83, 8.22], [-1.6, 11.32, 8.21], [3.21, 6.72, 9.66], [-3.21, 10.08, 10.47], [-3.2, 6.72, 11.7], [-1.6, 10.08, 11.79], [4.81, 5.4, 11.75], [-1.6, 8.03, 11.75], [3.2, 3.36, 13.05], [-3.2, 6.72, 13.8], [3.2, 3.36, 15.1], [-1.6, 6.72, 15.1], [-1.6, 8.77, 15.1], [-1.6, 11.39, 15.1], [-3.2, 6.72, 16.41], [3.2, 3.36, 17.16], [-3.2, 6.72, 18.46], [-1.6, 10.08, 18.46], [4.81, 5.41, 18.46], [-1.6, 8.03, 18.46], [3.2, 3.36, 19.77], [-3.2, 6.72, 20.52], [3.21, 3.37, 21.85], [-1.6, 6.72, 21.79], [-1.6, 8.77, 21.85], [-1.6, 11.39, 21.83], [-3.2, 6.71, 23.12], [3.2, 3.4, 23.91], [-3.21, 6.75, 25.12], [-1.62, 10.11, 25.31], [4.81, 5.48, 25.39], [-1.61, 8.03, 25.34], [3.15, 3.4, 26.54], [-0.0, 6.72, 7.04], [-0.0, 3.36, 8.48], [1.6, 6.72, 8.21], [1.6, 2.11, 8.22], [1.6, 4.6, 8.21], [0.0, 6.72, 9.66], [-0.0, 3.36, 10.47], [-0.0, 13.44, 11.7], [1.6, 3.36, 11.79], [1.6, 5.4, 11.75], [-4.81, 8.03, 11.75], [0.0, 3.36, 13.05], [0.0, 0.0, 13.8], [0.0, 3.36, 15.1], [-4.81, 6.72, 15.1], [1.6, 2.05, 15.1], [1.6, 4.67, 15.1], [0.0, 0.0, 16.41], [0.0, 3.36, 17.16], [0.0, 0.0, 18.46], [1.6, 3.36, 18.46], [1.6, 5.41, 18.46], [-4.81, 8.03, 18.46], [0.0, 3.36, 19.77], [0.0, 0.0, 20.52], [0.0, 3.37, 21.83], [-4.81, 6.72, 21.78], [1.6, 2.05, 21.85], [1.6, 4.68, 21.82], [0.0, -0.01, 23.11], [0.0, 3.41, 23.88], [0.0, 0.02, 25.1], [1.58, 3.38, 25.26], [1.61, 5.49, 25.44], [-4.81, 8.02, 25.3], [-0.01, 3.39, 26.54], [6.41, 6.72, 7.04], [-0.0, 10.08, 8.48], [-4.81, 6.72, 8.21], [1.6, 8.83, 8.22], [1.6, 11.32, 8.21], [0.0, 13.44, 9.66], [-0.0, 10.08, 10.47], [-0.0, 6.72, 11.7], [1.6, 10.08, 11.79], [-4.81, 5.4, 11.75], [1.6, 8.03, 11.75], [0.0, 10.08, 13.05], [0.0, 6.72, 13.8], [0.0, 10.08, 15.1], [1.6, 6.72, 15.1], [1.6, 8.77, 15.1], [1.6, 11.39, 15.1], [0.0, 6.72, 16.41], [0.0, 10.08, 17.16], [0.0, 6.72, 18.46], [1.6, 10.08, 18.46], [-4.81, 5.41, 18.46], [1.6, 8.03, 18.46], [0.0, 10.08, 19.77], [0.0, 6.72, 20.52], [-0.0, 10.09, 21.86], [1.6, 6.72, 21.79], [1.6, 8.77, 21.85], [1.6, 11.39, 21.83], [0.0, 6.71, 23.13], [0.0, 10.11, 23.93], [0.0, 6.76, 25.14], [1.63, 10.11, 25.31], [-4.81, 5.48, 25.4], [1.61, 8.03, 25.34], [0.0, 10.1, 26.54], [-3.21, 6.72, 7.04], [3.2, 10.08, 8.48], [-1.6, 6.72, 8.21], [-1.6, 2.11, 8.22], [-1.6, 4.6, 8.21], [-3.2, 6.72, 9.66], [3.2, 10.08, 10.47], [3.2, 6.72, 11.7], [-1.6, 3.36, 11.79], [-1.6, 5.4, 11.75], [4.81, 8.03, 11.75], [-3.2, 3.36, 13.05], [3.2, 6.72, 13.8], [-3.2, 3.36, 15.1], [4.81, 6.72, 15.1], [-1.6, 2.05, 15.1], [-1.6, 4.67, 15.1], [3.2, 6.72, 16.41], [-3.2, 3.36, 17.16], [3.2, 6.72, 18.46], [-1.6, 3.36, 18.46], [-1.6, 5.41, 18.46], [4.81, 8.03, 18.46], [-3.2, 3.36, 19.77], [3.2, 6.72, 20.52], [-3.21, 3.37, 21.84], [4.81, 6.72, 21.78], [-1.6, 2.05, 21.85], [-1.6, 4.67, 21.82], [3.2, 6.71, 23.12], [-3.2, 3.4, 23.91], [3.21, 6.75, 25.12], [-1.58, 3.38, 25.25], [-1.6, 5.49, 25.44], [4.81, 8.01, 25.3], [-3.15, 3.4, 26.54], [-2.09, 8.07, 46.72], [0.05, 7.14, 46.56], [-2.09, 3.81, 45.74], [-2.09, 7.38, 44.63], [0.05, 6.25, 44.4], [0.04, 2.38, 43.0], [0.05, 7.97, 42.72], [-2.09, 4.87, 41.75], [0.05, 1.79, 40.77], [0.05, 7.43, 40.43], [0.05, 3.52, 39.16], [-2.09, 2.43, 38.82], [-2.09, 6.08, 37.84], [0.05, 3.01, 36.86], [4.32, 8.64, 36.51], [0.05, 4.73, 35.25], [-2.09, 3.64, 34.91], [-2.09, 7.29, 33.92], [0.04, 4.2, 32.97], [-2.09, 3.1, 32.62], [0.04, 5.87, 31.19], [-2.08, 4.76, 30.98], [-2.09, 8.39, 30.05], [0.05, 5.13, 29.05], [-2.07, 4.15, 28.71], [2.19, 8.07, 46.72], [4.32, 7.14, 46.56], [2.18, 3.81, 45.74], [2.18, 7.38, 44.63], [4.32, 6.25, 44.4], [-2.09, 9.1, 43.0], [4.32, 7.97, 42.72], [2.18, 4.87, 41.75], [-2.09, 8.51, 40.77], [4.32, 7.43, 40.43], [-2.09, 10.24, 39.16], [2.18, 2.43, 38.82], [2.18, 6.08, 37.84], [-2.09, 9.73, 36.86], [-4.23, 8.64, 36.51], [4.32, 4.73, 35.25], [2.18, 3.64, 34.91], [2.18, 7.29, 33.92], [-2.1, 10.93, 32.97], [2.18, 3.1, 32.62], [4.3, 5.87, 31.2], [2.18, 4.76, 30.99], [2.18, 8.39, 30.05], [4.31, 5.07, 29.06], [2.16, 4.15, 28.73], [0.05, 1.35, 46.72], [-4.22, 7.14, 46.56], [0.05, 10.53, 45.74], [0.05, 0.66, 44.63], [-4.22, 6.25, 44.4], [2.18, 9.1, 43.0], [-4.23, 7.97, 42.72], [0.05, 11.59, 41.75], [2.18, 8.51, 40.77], [-4.23, 7.43, 40.43], [2.18, 10.24, 39.16], [0.05, 9.15, 38.82], [0.05, 12.8, 37.84], [2.18, 9.73, 36.86], [0.05, 8.64, 36.51], [-4.23, 4.73, 35.25], [0.05, 10.36, 34.91], [0.05, 0.57, 33.92], [2.19, 10.93, 32.97], [0.05, 9.82, 32.63], [-4.2, 5.86, 31.2], [0.05, 11.52, 31.06], [0.05, 1.67, 30.03], [-4.22, 5.07, 29.06], [0.05, 10.86, 28.82]], "largest_force_eV_per_A": 0.049}, "notes_on_the_results": {"warnings": ["The slab of SnO₂ carries a field, by which its levels are put 0.13 eV lower at the interface than in its middle. The values are less sure for that.", "The slab of La₂O₂Te carries a field, by which its levels are put 0.29 eV higher at the interface than in its middle. The values are less sure for that.", "In r²SCAN's narrower gaps the two crystals' bands overlap, so charge that passes between them may make the offsets too small."]}, "run_times": ["structure search with the learned potential PET-MAD and D3 (219 atoms): 567 s on 16 vCPUs (AMD EPYC).", "r²SCAN+rVV10 potentials and edges of a bulk crystal in our DFT code, 2 runs (5 to 6 atoms): 6 s each on 16 vCPUs (AMD EPYC, Intel Xeon).", "HSE06 band edges of a bulk crystal in our DFT code, 2 runs (5 to 6 atoms): 5 to 17 s each on 16 vCPUs (AMD EPYC, Intel Xeon).", "r²SCAN+rVV10 relaxation of a slab in our DFT code, 3 runs (75 to 219 atoms): 53 to 587 s each on 16 vCPUs (AMD EPYC).", "r²SCAN+rVV10 single point of a slab in our DFT code, 3 runs (75 to 219 atoms): 27 to 230 s each on 16 vCPUs (AMD EPYC)."]}